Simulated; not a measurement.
{"subject": "Segregation of Si to the Σ11 (113)[1-10] symmetric tilt boundary of Cu (fcc)", "series": ["Guests at the Σ11 (113)[1-10] symmetric tilt boundary of Cu (fcc), in which the guest changes", "Si at the grain boundaries of Cu (fcc), in which the boundary changes", "Si at the Σ11 (113)[1-10] symmetric tilt boundary of fcc metals, in which the host changes"], "method": "Plane-wave PAW r²SCAN, at a cutoff of 450 eV, with no spin–orbit coupling, zero-point energy or entropy. The periodic cell has 176 sites and one guest for every 0.85 nm² of the boundary, 9.8 Å from its images. Its size is fixed, and its second boundary, whose atoms are held, is 12.0 Å away. The learned potential PET-MAD proposed forms at the boundary from 47 starts. r²SCAN relaxed 5 of those forms, mostly the likeliest to be lowest. The perfect crystal, in a cell of 108 sites, was searched likewise. The starts had the guest both on sites and in holes, and an atom that it replaces goes to the perfect crystal. A guest beside a vacancy wasn't tried, and a large one may lie lower there. Relaxations ran to 0.015 eV/Å, looser than the program's default, on 4 k-points with a Gaussian smearing of 0.25 eV. Each energy is a single point on 30 k-points, at a smearing of 0.15 eV, with a search for lower electronic states, extrapolated to no smearing. In those the program solves a few k-points and interpolates to the rest, which isn't its default, and the search's trials take a coarser mesh. The other cells' meshes are about as dense. The other methods are such single points on r²SCAN's lowest structures, scaled to their own volume of Cu: PBEsol (360 eV, lengths × 0.9964) and RPBE (360 eV, lengths × 1.0269). Neighbours are an element's atoms up to 1.25 times as far as its nearest. A segregation energy is a form's energy less that of the guest's lowest form in the perfect crystal, so a negative one means that the boundary binds it. Whether the guest would dissolve or precipitate isn't tested.", "known_errors": "In our tests on 14 cases in metals, twice the area moved the lowest segregation energy by 0.04 eV on average (6% of the mean size, and at most 0.20 eV), and the change in the work of separation by 0.05 eV on average (5% of the mean size, and at most 0.39 eV). Harder searches on other potentials found a form over 0.05 eV lower, in the bulk or at the boundary, in none of 40 random cases, and on the faces in 1 of 40.", "lab_check": "This sort missed its lab check, of segregation energies in metals. Differences between guests' enthalpies in one metal were off by 0.43 eV, or 139% of their measured size. The median of three of our higher-energy boundaries stood for a polycrystal. Ours is the lowest site's energy at 0 K, while a measurement is made hot, and averages over many sites.", "clean_boundary": {"method": "r²SCAN", "crystal": "fcc", "sigma": 11, "disorientation_deg": 50.48, "energy_J_m2": 0.348, "excess_volume_A": 0.14, "work_of_separation_J_m2": 3.36, "roomiest_hole_radius_A": 1.92, "roomiest_hole_radius_in_the_bulk_A": 1.79, "repeat_in_coincidence_cells": 1, "found_by": "A search of 2,376 trials on interatomic potentials, ranked by the learned PET-MAD, varied the grains' slide, the boundary's number of atoms and its repeat, at the crystal's composition. r²SCAN relaxed the lowest candidates, and this is the lowest of those that ended soundly, or the simplest that ties with it."}, "in_the_perfect_crystal": [{"form": "in place of Cu", "r²SCAN": {"site_without_the_guest": {"neighbours": "12 Cu at a mean 2.53 Å", "Voronoi_volume_A3": 11.4}, "guest_to_neighbours_A": {"Cu": [2.52, 2.52, 2.52, 2.52, 2.52, 2.52, 2.52, 2.52, 2.52, 2.52, 2.52, 2.52]}, "guest_Voronoi_volume_A3": 11.3, "largest_move_of_the_host_A": 0.02, "guest_Bader_charge_e": 0.1}}], "at_the_boundary": [{"form": "in place of Cu, 1.2 Å from the plane", "such_places_per_nm2": 18.87, "r²SCAN": {"site_without_the_guest": {"neighbours": "11 Cu at a mean 2.52 Å", "Voronoi_volume_A3": 11.8}, "guest_to_neighbours_A": {"Cu": [2.36, 2.46, 2.47, 2.47, 2.49, 2.49, 2.52, 2.52, 2.56, 2.59, 2.59]}, "guest_Voronoi_volume_A3": 11.6, "largest_move_of_the_host_A": 0.06, "guest_Bader_charge_e": 0.13, "segregation_energy_eV": -0.08}}, {"form": "in place of Cu, 2.2 Å from the plane", "such_places_per_nm2": 18.87, "r²SCAN": {"site_without_the_guest": {"neighbours": "12 Cu at a mean 2.53 Å", "Voronoi_volume_A3": 11.5}, "guest_to_neighbours_A": {"Cu": [2.47, 2.49, 2.49, 2.52, 2.52, 2.54, 2.54, 2.54, 2.54, 2.55, 2.55, 2.56]}, "guest_Voronoi_volume_A3": 11.4, "largest_move_of_the_host_A": 0.04, "guest_Bader_charge_e": 0.09, "segregation_energy_eV": -0.02}}, {"form": "in place of Cu, on the plane (the roomiest site)", "such_places_per_nm2": 9.43, "r²SCAN": {"site_without_the_guest": {"neighbours": "12 Cu at a mean 2.57 Å", "Voronoi_volume_A3": 12.1}, "guest_to_neighbours_A": {"Cu": [2.51, 2.52, 2.56, 2.56, 2.56, 2.56, 2.56, 2.57, 2.57, 2.57, 2.57, 2.57]}, "guest_Voronoi_volume_A3": 12.0, "largest_move_of_the_host_A": 0.05, "guest_Bader_charge_e": 0.06, "segregation_energy_eV": -0.02}}, {"form": "in place of Cu, 3.3 Å from the plane (the tightest site)", "such_places_per_nm2": 18.87, "r²SCAN": {"site_without_the_guest": {"neighbours": "12 Cu at a mean 2.52 Å", "Voronoi_volume_A3": 11.4}, "guest_to_neighbours_A": {"Cu": [2.49, 2.49, 2.5, 2.51, 2.51, 2.51, 2.51, 2.52, 2.52, 2.54, 2.54, 2.54]}, "guest_Voronoi_volume_A3": 11.3, "largest_move_of_the_host_A": 0.04, "guest_Bader_charge_e": 0.11, "segregation_energy_eV": 0.0}}, {"form": "interstitial, on the plane", "such_places_per_nm2": 9.43, "r²SCAN": {"nearest_site_of_the_clean_cell_A": 1.91, "guest_to_neighbours_A": {"Cu": [2.19, 2.2, 2.2, 2.2, 2.21, 2.21, 2.42, 2.42, 2.68]}, "guest_Voronoi_volume_A3": 9.3, "largest_move_of_the_host_A": 0.3, "guest_Bader_charge_e": 0.49, "segregation_energy_eV": 1.33}}], "lowest_form": {"segregation_energy_eV": {"r²SCAN": -0.08, "PBEsol": -0.09, "RPBE": -0.06}, "agreement": "The methods agree on the sign. In r²SCAN, PBEsol and RPBE the boundary binds the guest. They span 0.03 eV, or 33% of the largest."}, "cohesion": {"method": "The cell is parted at the weakest cut that was found for the clean boundary (others may be as weak) by 13 Å of vacuum, with a dipole correction, and relaxed. The change in the work of separation is the guest's energy on the faces less that in its lowest form at the boundary (Rice and Wang's measure), so a positive one strengthens it and a negative one embrittles it. This is ideal brittle parting, with no plasticity, and it matters only as far as the guest gathers there. r²SCAN relaxed 3 of the potential's forms on the faces.", "lab_check": "This sort passed its lab check, of the sign of a guest's effect on cohesion in metals. Most of those measurements are loose, and the size of the change is unchecked.", "with_the_guest_in_its_lowest_form_on_or_just_under_either_face": {"form": "in place of Cu, in the outermost plane of a face", "r²SCAN": {"site_without_the_guest": {"neighbours": "7 Cu at a mean 2.48 Å"}, "guest_to_neighbours_A": {"Cu": [2.4, 2.4, 2.42, 2.44, 2.44, 2.45, 2.46]}, "largest_move_of_the_host_A": 0.1, "guest_Bader_charge_e": 0.06, "change_in_work_function_eV": 0.05, "segregation_energy_eV": -0.47}, "change_in_work_of_separation_eV_per_guest": {"r²SCAN": -0.4, "PBEsol": -0.32, "RPBE": -0.25}, "at_this_coverage": {"r²SCAN": {"J_m2": -0.08, "percent_of_the_clean_work": -2.2}}, "agreement": "The methods agree on the sign. In r²SCAN, PBEsol and RPBE it lowers the work of separation of the boundary. They span 0.15 eV, or 38% of the largest."}, "with_the_guest_left_where_that_cut_finds_it": "the same form"}, "structure": {"about": "The lowest form at the boundary, relaxed in r²SCAN, in Å, from the guest outwards. The boundary is normal to z.", "cell": [[5.057, -8.386, 0.0], [5.057, 8.386, 0.0], [0.0, 0.0, 24.006]], "atoms": "Si 0.00 0.00 0.00; Cu 0.01 0.01 2.36; Cu 0.00 -2.26 -0.98; Cu -1.26 -0.36 -2.09; Cu 1.26 -0.37 -2.10; Cu 1.26 1.91 -0.98; Cu -1.26 1.92 -0.97; Cu 2.52 0.00 0.03; Cu -2.52 0.01 0.04; Cu 0.01 2.26 1.21; Cu -1.26 -1.90 1.22; Cu 1.27 -1.91 1.22; Cu -2.54 0.01 2.43; Cu 2.56 0.01 2.43; Cu 0.00 1.56 -3.17; Cu -2.54 -2.28 -0.98; Cu 2.55 -2.28 -0.99; Cu -2.53 2.30 1.24; Cu 2.55 2.30 1.23; Cu 0.01 -2.26 3.43; Cu -1.25 1.93 3.43; Cu 1.27 1.93 3.43; Cu -1.27 -2.65 -3.15; Cu 1.26 -2.65 -3.15; Cu 0.00 -0.74 -4.25; Cu -2.53 1.55 -3.15; Cu 2.53 1.55 -3.15; Cu -3.79 -0.36 -2.10; Cu 3.79 -0.36 -2.10; Cu -3.79 1.92 -0.98; Cu 3.79 1.92 -0.98; Cu 0.00 3.83 -2.10; Cu -1.26 -4.18 0.03; Cu 1.27 -4.19 0.03; Cu 1.26 4.19 0.03; Cu -1.26 4.19 0.03; Cu -3.79 -1.92 1.23; Cu 3.80 -1.92 1.23; Cu -1.25 -0.36 4.54; Cu 1.26 -0.36 4.54; Cu -2.52 -2.26 3.43; Cu 2.54 -2.27 3.42; Cu -1.25 -4.17 2.42; Cu 1.27 -4.17 2.42; Cu 2.52 -0.74 -4.25; Cu -2.53 -0.74 -4.24; Cu -1.25 4.20 2.42; Cu 1.27 4.20 2.42; Cu 0.00 -4.56 -2.10; Cu -2.53 3.82 -2.10; Cu 2.53 3.82 -2.10; Cu -3.79 1.93 3.43; Cu 3.80 1.93 3.43; Cu 1.26 1.16 -5.31; Cu -1.27 1.16 -5.31; Cu -5.05 0.01 2.42; Cu 1.26 3.45 -4.25; Cu -1.27 3.45 -4.25; Cu 0.00 1.55 5.60; Cu -3.79 -0.36 4.56; Cu 3.80 -0.36 4.56; Cu 0.01 3.83 4.55; Cu -0.01 -3.03 -5.31; Cu 0.00 6.12 -0.98; Cu 0.01 -6.11 1.23; Cu 1.27 -2.64 5.60; Cu -1.26 -2.64 5.60; Cu -2.53 1.55 5.60; Cu 2.53 1.55 5.60; Cu 0.00 -4.55 4.55; Cu -2.52 3.83 4.55; Cu 2.53 3.84 4.55; Cu 2.52 -3.03 -5.31; Cu -2.53 -3.03 -5.31; Cu 3.79 1.17 -5.31; Cu 1.26 -1.13 -6.41; Cu -1.27 -1.13 -6.41; Cu -3.80 1.17 -5.31; Cu -1.27 -4.93 -4.25; Cu 1.26 -4.94 -4.25; Cu -1.26 5.74 -3.15; Cu 1.26 5.74 -3.15; Cu 0.00 -0.74 6.69; Cu 0.01 6.12 3.43; Cu -0.01 3.07 -6.41; Cu 2.52 -0.74 6.69; Cu -2.53 -0.74 6.69; Cu -0.01 0.79 -7.45; Cu 3.78 -1.13 -6.41; Cu 0.00 -6.83 -3.15; Cu -3.80 -1.13 -6.40; Cu 2.52 3.07 -6.41; Cu -2.54 3.07 -6.41; Cu -0.01 5.36 -5.31; Cu -1.27 3.45 6.70; Cu 1.26 3.45 6.70; Cu 2.52 0.78 -7.46; Cu -2.54 0.78 -7.45; Cu 1.26 1.17 7.76; Cu -1.27 1.17 7.75; Cu -1.26 5.74 5.60; Cu 1.27 5.74 5.60; Cu 1.25 -3.41 -7.46; Cu -1.28 -3.41 -7.45; Cu -0.01 -3.03 7.75; Cu -0.01 -5.32 -6.41; Cu 0.00 -8.38 0.03; Cu 1.26 -4.93 6.70; Cu -1.27 -4.93 6.70; Cu 2.52 -3.03 7.75; Cu -2.53 -3.03 7.75; Cu -0.01 -1.51 -8.58; Cu 3.79 1.17 7.75; Cu -3.80 1.17 7.75; Cu 0.00 7.65 -4.25; Cu 0.00 -6.83 5.60; Cu 1.26 -1.13 8.85; Cu -1.27 -1.13 8.85; Cu 1.25 4.98 -7.45; Cu -1.28 4.98 -7.45; Cu 2.51 -1.51 -8.58; Cu -2.54 -1.50 -8.58; Cu 1.25 2.69 -8.58; Cu -1.28 2.69 -8.58; Cu -0.01 3.07 8.85; Cu -0.01 5.36 7.75; Cu 1.25 0.41 -9.59; Cu -1.28 0.41 -9.59; Cu 3.78 -1.13 8.85; Cu -3.80 -1.13 8.85; Cu 2.52 3.07 8.85; Cu -2.54 3.07 8.85; Cu -0.01 0.78 9.90; Cu 0.00 7.64 6.70; Cu 2.52 0.79 9.90; Cu -2.54 0.79 9.90; Cu -0.02 -3.78 -9.59; Cu 3.78 0.41 -9.59; Cu -3.81 0.41 -9.59; Cu -0.01 -5.32 8.85; Cu 1.25 -5.70 -8.58; Cu -1.28 -5.70 -8.58; Cu 1.25 -3.41 9.90; Cu -1.28 -3.41 9.90; Cu 2.51 -3.78 -9.59; Cu -2.55 -3.78 -9.59; Cu -0.02 4.61 -9.59; Cu -0.01 -7.60 -7.46; Cu -0.01 6.88 -8.58; Cu 1.25 -1.86 -10.78; Cu -1.28 -1.86 -10.78; Cu -0.02 2.33 -10.78; Cu -0.02 -1.50 11.02; Cu 1.25 4.98 9.90; Cu -1.28 4.98 9.90; Cu 2.51 2.33 -10.78; Cu -2.55 2.33 -10.78; Cu 2.51 -1.50 11.02; Cu -2.54 -1.50 11.02; Cu 1.25 2.69 11.02; Cu -1.28 2.69 11.02; Cu 3.78 -1.86 -10.78; Cu -3.81 -1.86 -10.78; Cu 1.25 0.41 -11.98; Cu -1.28 0.41 -11.98; Cu -0.02 -6.05 -10.78; Cu 1.25 -5.70 11.02; Cu -1.28 -5.70 11.02; Cu -0.01 -7.60 9.90; Cu -0.02 -3.78 -11.98; Cu 3.78 0.41 -11.98; Cu -3.81 0.41 -11.98; Cu 2.51 -3.78 -11.98; Cu -2.55 -3.78 -11.98; Cu -0.02 4.61 -11.98; Cu -0.02 6.88 11.02"}, "run_times": ["relaxations with the learned potential PET-MAD, which propose the guest's sites, 3 runs (108 to 176 atoms): 118 to 515 s each on 16 vCPUs (AMD EPYC, Intel Xeon).", "r²SCAN relaxation, 5 runs (108 to 176 atoms): 94 to 194 s each on 8 vCPUs (AMD EPYC).", "r²SCAN single point, with a search for lower electronic states, in the DFT code, 3 runs (108 to 176 atoms): 354 to 761 s each on 16 vCPUs (AMD EPYC).", "PBEsol stresses of the perfect crystal, for its lattice, in the DFT code (1 atoms): 4 s on 16 vCPUs (AMD EPYC).", "PBEsol single point, with a search for lower electronic states, in the DFT code, 2 runs (108 atoms): 319 to 565 s each on 8 vCPUs (AMD EPYC).", "RPBE stresses of the perfect crystal, for its lattice, in the DFT code (1 atoms): 5 s on 16 vCPUs (AMD EPYC).", "RPBE single point, with a search for lower electronic states, in the DFT code, 2 runs (108 atoms): 466 to 529 s each on 8 vCPUs (AMD EPYC).", "r²SCAN relaxation, 9 runs (176 to 177 atoms): 10 to 16 s each on one H200.", "r²SCAN single point, with a search for lower electronic states, in the DFT code, 6 runs (176 to 177 atoms): 59 to 81 s each on one H200.", "PBEsol single point, with a search for lower electronic states, in the DFT code, 3 runs (176 atoms): 33 to 37 s each on one H200.", "PBEsol single point, with a search for lower electronic states, in the DFT code (176 atoms): 531 s on 16 vCPUs (AMD EPYC).", "RPBE single point, with a search for lower electronic states, in the DFT code, 3 runs (176 atoms): 26 to 35 s each on one H200.", "RPBE single point, with a search for lower electronic states, in the DFT code (176 atoms): 399 s on 16 vCPUs (AMD EPYC).", "r²SCAN relaxation (176 atoms): 170 s on 16 vCPUs (AMD EPYC).", "r²SCAN relaxation (176 atoms): 16 s on one H100.", "r²SCAN single point, with a search for lower electronic states, in the DFT code (176 atoms): 83 s on one H100."]}